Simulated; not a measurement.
{"formula": "Y2CoGa4Ge2", "space_group": "I4/mmm", "property": "Bader charges", "method": {"name": "r²SCAN, with Bader's analysis of the density", "program": "our DFT code", "known_error": "In our tests on over 100 crystals, our DFT code's and VASP's mean charges of an element differed by 0.01 e in the median, and by about 0.3 e at most, in perchlorates, where our DFT code's match a calculation with all the electrons."}, "notes": ["A Bader charge is not an oxidation state: in a salt it's usually smaller, and in an alloy it also counts how the atoms share the space.", "Our own script averages the atoms' charges, and gives any maximum of the density on a bond between two like atoms of a non-metal or metalloid to those atoms.", "Electrons between the atoms, as in an electride, count as an atom's unless the density has a maximum there."], "structure": {"cell": {"a": 4.147, "c": 19.288}, "sites": [["Y", "4e", 0, 0, 0.1796], ["Co", "2a", 0, 0, 0], ["Ga", "8g", 0, 0.5, 0.0657], ["Ge", "4e", 0, 0, 0.3324]], "relaxed_in": "r²SCAN", "starting_structure": "a guess, made by putting other elements into another crystal's structure, and relaxing or resizing it with learned potentials"}, "values": {"mean_charges_e": {"Y": 1.58, "Co": -0.6, "Ga": 0.05, "Ge": -1.37}, "mean_basin_volumes_Å3": {"Y": 15.9, "Co": 13.9, "Ga": 16.2, "Ge": 27.6}}, "ground_state": {"method": "r²SCAN", "program": "our DFT code", "energy_above_hull_meV_per_atom": 0, "magnetic_order": "none"}, "run_times": {"this_property": ["Our DFT code, r²SCAN single point with Bader charges (9 atoms, 576 k-points): 30 s on 4 vCPUs (AMD EPYC)."]}}